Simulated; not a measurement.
{"formula": "SrRh2InGe", "space_group": "P4/nmm", "property": "Bader charges", "method": {"name": "r²SCAN, with Bader's analysis of the density", "program": "our DFT code", "known_error": "In our tests on over 100 crystals, our DFT code's and VASP's mean charges of an element differed by 0.01 e in the median, and by about 0.3 e at most, in perchlorates, where our DFT code's match a calculation with all the electrons."}, "notes": ["Sites are numbered by element in the order of the structure's list, and are given only where an element's atoms differ by 0.05 e or more.", "A Bader charge is not an oxidation state: in a salt it's usually smaller, and in an alloy it also counts how the atoms share the space.", "Our own script averages the atoms' charges, and gives any maximum of the density on a bond between two like atoms of a non-metal or metalloid to those atoms.", "Electrons between the atoms, as in an electride, count as an atom's unless the density has a maximum there."], "structure": {"origin_choice": 2, "cell": {"a": 4.319, "c": 10.779}, "sites": [["Sr", "2c", 0.25, 0.25, 0.2376], ["Rh", "2a", 0.75, 0.25, 0], ["Rh", "2c", 0.25, 0.25, 0.656], ["In", "2b", 0.75, 0.25, 0.5], ["Ge", "2c", 0.25, 0.25, 0.885]], "relaxed_in": "r²SCAN", "starting_structure": "a guess, made by putting other elements into another crystal's structure, and relaxing or resizing it with learned potentials"}, "values": {"mean_charges_e": {"Sr": 1.4, "Rh": -0.85, "In": 0.27, "Ge": 0.03}, "charges_of_unlike_sites_e": {"Rh1": -0.62, "Rh2": -1.08}, "mean_basin_volumes_Å3": {"Sr": 17.8, "Rh": 22.4, "In": 20.5, "Ge": 17.4}}, "ground_state": {"method": "r²SCAN", "program": "our DFT code", "energy_above_hull_meV_per_atom": 0, "magnetic_order": "none"}, "run_times": {"this_property": ["Our DFT code, r²SCAN single point with Bader charges (10 atoms, 432 k-points): 28 s on 4 vCPUs (AMD EPYC)."]}}